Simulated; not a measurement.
{"material": "I-42d AgInS₂(103) on P2₁/m ZrSe₃(001)", "family": "junctions of semiconductors and insulators", "design": {"substrate": "ZrSe3", "film": "AgInS2", "fit": 1}, "method": "One abrupt interface between two stoichiometric slabs in vacuum, at 0 K, with the film strained to the substrate. Indices are on the axes of each space group's standard setting. Each crystal was relaxed beforehand in r²SCAN+rVV10 in VASP. The learned potential PET-MAD ranked its faces and endings, and with D3 chose the arrangement, and but for magnetic metals and some other magnets set the film's thinning and inner displacements and each slab's far face, which DFT holds as they are. r²SCAN+rVV10 in our DFT code (PAW, 480 eV, dipole correction) relaxed up to 6 Å on each side of the interface, and the same atoms of each slab alone, for up to three pairs of endings. The values are those of the pair with the highest work of separation less the cost of its two cuts, which is the potential's less what the bare slabs gain in DFT. Band edges are those of the unstrained bulk crystals in HSE06, plus any spin–orbit shift from r²SCAN in VASP, lined up by the atoms' potentials in each slab's middle, and followed to the interface along any field there.", "check_against_measurements": {"summary": "The valence offsets were compared with published measurements on 103 pairs, whatever face was measured, and the conduction offsets on 40, many of them derived from measured gaps. They were 0.91 and 0.93 eV off (root mean square). Half of the valence offsets were within 0.38 eV, but 19 missed by over 1 eV, and the worst by 3.9 eV. Sorted afterwards, those with a face that is said to be made neutral by a partly filled plane, or with a warning of a field, did no better than predicting no change, and those with a gap of over 6 eV were about 1.2 eV off. The work and the dipole are unchecked. About a fifth of the library was added after this comparison: most of its magnets, ordered alloys and semimetals, every crystal of over 24 atoms, and those with Pr, Nd or a noble gas.", "properties": {"valence offset": {"bar": "missed, with a mean error in a change of 0.92 eV, against a bar of 0.35 and 1.76 for predicting no change", "least_change_taken_as_resolved": "0.95 eV"}, "conduction offset": {"bar": "missed, with a mean error in a change of 0.70 eV, against a bar of 0.35 and 1.42 for predicting no change", "least_change_taken_as_resolved": "0.95 eV"}}}, "known_limit": "Our DFT code often warns that a k-mesh, which is shifted off Γ, lacks the crystal's symmetry. For 107 bulk crystals with that warning, the HSE06 gaps were within 0.1 eV of VASP's. Its effect on the slabs is untested.", "warnings": ["Nothing tests how far the two crystals would react in time, or whether this interface could be grown. Other faces, endings or oxygen contents can give very different values."], "caution": "Some of these results are doubtful; see the notes after them.", "substrate": {"formula": "ZrSe3", "space_group": "P2_1/m", "lattice_lengths_A": [5.418, 3.761, 9.544], "face": "(001)", "cells_in_the_ending": 1, "outer_planes_before_relaxing": "Se₂, Zr at 1.7 Å, Se at 2.6 Å", "on_the_relaxed_bare_face": "each element's outermost atom lies at a depth of 0.0 Å for Se and 1.6 Å for Zr", "hse06_gap_eV": 0.95, "r2scan_rvv10_gap_without_spin_orbit_coupling_eV": 0.56, "spin_orbit_coupling_included": true, "bare_ionisation_energy_eV": 5.7, "bare_electron_affinity_eV": 4.75}, "film": {"formula": "AgInS2", "space_group": "I-42d", "lattice_lengths_A": [5.877, 5.877, 11.228], "face": "(103)", "cells_in_the_ending": 1, "outer_planes_before_relaxing": "S, In at 0.4 Å, S at 0.8 Å, In at 1.2 Å", "on_the_relaxed_bare_face": "each element's outermost atom lies at a depth of 0.0 Å for S, 1.3 Å for In and 2.2 Å for Ag", "note": "The lattice lengths are the unstrained crystal's, and the bare levels the strained film's.", "hse06_gap_eV": 1.45, "r2scan_rvv10_gap_without_spin_orbit_coupling_eV": 0.78, "spin_orbit_coupling_included": true, "bare_ionisation_energy_eV": 6.88, "bare_electron_affinity_eV": 5.43}, "fit": "2 cells of AgInS₂(103) on 6 of ZrSe₃(001), with [3-1-1] along [010], in 122.3 Å² and 256 atoms; the film is strained by +4.4% and −4.7% in the plane and +0.5% along its normal", "values": {"valence_offset_eV": -0.2, "conduction_offset_eV": 0.31, "work_of_separation_J_per_m2": 0.25, "shortest_distance_across_A": 2.25, "interface_dipole_eV": 0.99, "alignment": "straddling (type I), with the lower conduction edge in ZrSe₃ and the higher valence edge in ZrSe₃"}, "standard_errors": {}, "definitions": {"valence_offset_eV": "The film's valence edge less the substrate's.", "conduction_offset_eV": "The film's conduction edge less the substrate's.", "work_of_separation_J_per_m2": "The energy to part the interface into two relaxed slabs, with the film still strained.", "shortest_distance_across_A": "The shortest distance between an atom of the substrate and one of the film.", "interface_dipole_eV": "How far joining raises the film's levels against the substrate's, from where a common vacuum level puts them."}, "search": ["the learned potential PET-MAD, with D3's dispersion, relaxed 32 placings of 2 pairs of endings, and has a work of separation of 0.25 J/m² for this one", "ZrSe₃ ends, before relaxing and in one cell of its face, in Se₂, Zr at 1.7 Å, Se at 2.6 Å", "AgInS₂ ends, before relaxing and in one cell of its face, in S, In at 0.4 Å, S at 0.8 Å, In at 1.2 Å"], "other_endings": ["in the same DFT with AgInS₂ ending in Ag, S at 0.4 Å, Ag at 0.8 Å, S at 1.2 Å, which ranks 0.03 J/m² behind: valence offset −0.32 eV, conduction offset +0.19 eV, dipole +0.44 eV and work of separation 0.24 J/m², with a bare ionisation energy of 6.46 eV for AgInS₂ and Ag–Se nearest across (its joined cell's furthest atom, of Ag, moved 0.79 Å; less sure, for a field in a slab)"], "bonding": "shortest distance across 2.25 Å (S–Se, the film's atom first); contacts within 1.17 times their covalent radii and 0.7 Å of both atoms' shortest: S–Se 1.6 per nm² at 2.25 Å, In–Se 4.1 per nm² at 2.65–2.89 Å", "structure": {"cell_A": [[-11.283, 0.0, 0.0], [-3.761, -10.835, 0.0], [0.0, 0.0, 64.0]], "symbols": "Se Se Zr Se Se Zr Se Se Se Se Zr Se Se Zr Se Se Se Se Zr Se Se Zr Se Se Se Se Zr Se Se Zr Se Se Se Se Zr Se Se Zr Se Se Se Se Zr Se Se Zr Se Se Se Se Zr Se Se Zr Se Se Se Se Zr Se Se Zr Se Se Se Se Zr Se Se Zr Se Se Se Se Zr Se Se Zr Se Se Se Se Zr Se Se Zr Se Se Se Se Zr Se Se Zr Se Se Se Se Zr Se Se Zr Se Se Se Se Zr Se Se Zr Se Se Se Se Zr Se Se Zr Se Se Se Se Zr Se Se Zr Se Se Se Se Zr Se Se Zr Se Se Se Se Zr Se Se Zr Se Se Ag S Ag S In S In S Ag S Ag S In S In S Ag S Ag S In S In S Ag S Ag S In S In S Ag S Ag S In S In S Ag S Ag S In S In S Ag S Ag S In S In S Ag S Ag S In S In S Ag S Ag S In S In S Ag S Ag S In S In S Ag S Ag S In S In S Ag S Ag S In S In S Ag S Ag S In S In S Ag S Ag S In S In S", "substrate_atoms": 144, "positions_from_the_learned_potential_A": [[-10.34, -0.19, 7.67], [-10.35, -3.26, 7.7], [-8.47, -4.44, 9.32], [-8.46, -1.73, 10.3], [-10.34, -4.44, 11.3], [-10.34, -1.73, 12.28], [-8.46, -2.93, 13.89], [-8.46, -0.57, 13.95], [-10.34, -4.36, 17.13], [-10.34, -2.01, 17.18], [-8.46, -3.21, 18.79], [-8.46, -0.49, 19.76], [-10.34, -3.21, 20.78], [-10.34, -0.5, 21.75], [-8.46, -1.69, 23.35], [-8.46, -4.76, 23.41], [-10.34, -3.13, 26.59], [-10.34, -0.77, 26.65], [-8.46, -1.97, 28.25], [-8.42, -4.69, 29.25], [-10.33, -1.95, 30.25], [-10.32, -4.69, 31.18], [-8.42, -0.93, 32.72], [-8.41, -3.45, 32.79], [-6.58, -0.19, 7.67], [-6.59, -3.26, 7.7], [-4.7, -4.44, 9.32], [-4.7, -1.73, 10.3], [-6.58, -4.44, 11.3], [-6.58, -1.73, 12.28], [-4.7, -2.93, 13.89], [-4.7, -0.57, 13.95], [-6.58, -4.36, 17.13], [-6.58, -2.01, 17.18], [-4.7, -3.21, 18.79], [-4.7, -0.49, 19.76], [-6.58, -3.21, 20.78], [-6.58, -0.5, 21.75], [-4.7, -1.69, 23.35], [-4.7, -4.76, 23.41], [-6.58, -3.13, 26.59], [-6.58, -0.77, 26.65], [-4.7, -1.97, 28.25], [-4.68, -4.66, 29.28], [-6.54, -2.0, 30.21], [-6.56, -4.65, 31.26], [-4.67, -0.56, 32.74], [-4.54, -3.49, 33.05], [-10.34, -5.6, 7.67], [-10.35, -8.68, 7.7], [-8.47, -9.86, 9.32], [-8.46, -7.15, 10.3], [-10.34, -9.86, 11.3], [-10.34, -7.15, 12.28], [-8.46, -8.35, 13.89], [-8.46, -5.99, 13.95], [-10.34, -9.78, 17.13], [-10.34, -7.43, 17.18], [-8.46, -8.62, 18.79], [-8.46, -5.91, 19.76], [-10.34, -8.63, 20.78], [-10.34, -5.91, 21.75], [-8.46, -7.11, 23.35], [-8.46, -10.18, 23.41], [-10.34, -8.55, 26.59], [-10.34, -6.19, 26.65], [-8.46, -7.39, 28.25], [-8.5, -10.1, 29.23], [-10.34, -7.42, 30.21], [-10.34, -10.16, 31.23], [-8.59, -6.17, 32.8], [-8.55, -9.0, 32.88], [-2.82, -0.19, 7.67], [-2.83, -3.26, 7.7], [-12.23, -4.44, 9.32], [-0.94, -1.73, 10.3], [-2.82, -4.44, 11.3], [-2.82, -1.73, 12.28], [-12.22, -2.93, 13.89], [-0.94, -0.57, 13.95], [-2.82, -4.36, 17.13], [-2.82, -2.01, 17.18], [-12.22, -3.21, 18.79], [-0.94, -0.49, 19.76], [-2.82, -3.21, 20.78], [-2.82, -0.5, 21.75], [-0.94, -1.69, 23.35], [-12.22, -4.76, 23.41], [-2.82, -3.13, 26.59], [-2.82, -0.77, 26.65], [-0.94, -1.97, 28.25], [-12.22, -4.67, 29.24], [-2.8, -1.98, 30.24], [-2.78, -4.68, 31.25], [-1.0, -0.44, 32.76], [-12.06, -3.38, 32.87], [-6.58, -5.6, 7.67], [-6.59, -8.68, 7.7], [-4.7, -9.86, 9.32], [-4.7, -7.15, 10.3], [-6.58, -9.86, 11.3], [-6.58, -7.15, 12.28], [-4.7, -8.35, 13.89], [-4.7, -5.99, 13.95], [-6.58, -9.78, 17.13], [-6.58, -7.43, 17.18], [-4.7, -8.62, 18.79], [-4.7, -5.91, 19.76], [-6.58, -8.63, 20.78], [-6.58, -5.91, 21.75], [-4.7, -7.11, 23.35], [-4.7, -10.18, 23.41], [-6.58, -8.55, 26.59], [-6.58, -6.19, 26.65], [-4.7, -7.39, 28.25], [-4.71, -10.06, 29.26], [-6.61, -7.36, 30.27], [-6.65, -10.08, 31.21], [-4.71, -5.87, 32.83], [-4.88, -8.86, 33.02], [-2.82, -5.6, 7.67], [-14.11, -8.68, 7.7], [-12.23, -9.86, 9.32], [-12.22, -7.15, 10.3], [-14.11, -9.86, 11.3], [-2.82, -7.15, 12.28], [-12.22, -8.35, 13.89], [-12.22, -5.99, 13.95], [-14.1, -9.78, 17.13], [-2.82, -7.43, 17.18], [-12.22, -8.62, 18.79], [-12.22, -5.91, 19.76], [-14.1, -8.63, 20.78], [-2.82, -5.91, 21.75], [-12.22, -7.11, 23.35], [-12.22, -10.18, 23.41], [-14.1, -8.55, 26.59], [-2.82, -6.19, 26.65], [-12.22, -7.39, 28.25], [-12.26, -10.11, 29.29], [-2.86, -7.38, 30.23], [-14.17, -10.06, 31.25], [-12.19, -6.02, 32.69], [-12.31, -8.7, 32.78], [-4.05, -9.35, 55.52], [-10.78, -0.56, 56.33], [-12.38, -10.72, 55.24], [-8.49, -6.81, 55.69], [-6.63, -6.11, 54.47], [-4.58, -7.45, 54.22], [-13.38, -6.78, 54.17], [-11.97, -8.76, 53.64], [-9.6, -7.6, 53.55], [-6.25, -4.29, 52.87], [-5.72, -9.05, 52.44], [-3.94, -10.82, 52.08], [-12.94, -9.92, 51.68], [-7.61, -0.96, 51.28], [-7.2, -5.49, 50.91], [-5.7, -7.39, 50.44], [-3.34, -6.5, 50.15], [-13.02, -8.46, 49.7], [-10.67, -7.6, 49.33], [-7.07, -4.03, 48.92], [-6.63, -8.63, 48.52], [-3.14, -5.03, 48.08], [-13.99, -9.62, 47.73], [-8.72, -0.69, 47.27], [-8.24, -5.22, 46.98], [-6.65, -7.17, 46.52], [-4.29, -6.31, 46.16], [-13.85, -8.16, 45.75], [-11.54, -7.35, 45.34], [-9.93, -9.17, 44.9], [-7.61, -8.34, 44.56], [-4.23, -4.82, 44.1], [-3.75, -9.35, 43.8], [-9.67, -0.47, 43.35], [-11.08, -10.45, 42.99], [-7.48, -6.87, 42.57], [-5.16, -6.06, 42.17], [-3.55, -7.88, 41.73], [-12.52, -7.05, 41.39], [-11.01, -8.95, 40.93], [-8.65, -8.07, 40.63], [-5.17, -4.6, 40.18], [-4.74, -9.1, 39.8], [-10.46, -0.08, 39.49], [-11.89, -10.18, 38.98], [-8.5, -6.63, 38.56], [-6.23, -5.72, 38.23], [-4.71, -7.63, 37.72], [-13.62, -6.92, 37.89], [-11.68, -8.48, 37.16], [-9.27, -7.96, 36.38], [-6.21, -4.38, 36.18], [-5.34, -9.19, 35.91], [-14.79, -10.76, 35.83], [-12.71, -9.61, 35.27], [-7.48, -0.71, 34.77], [-2.17, -3.93, 55.52], [-12.66, -5.98, 56.33], [-10.5, -5.31, 55.24], [-6.61, -1.39, 55.69], [-4.75, -0.69, 54.47], [-2.7, -2.03, 54.22], [-11.5, -1.36, 54.17], [-10.09, -3.34, 53.64], [-7.72, -2.18, 53.55], [-8.13, -9.71, 52.87], [-3.84, -3.63, 52.44], [-2.06, -5.4, 52.08], [-11.06, -4.5, 51.68], [-9.49, -6.38, 51.28], [-5.32, -0.07, 50.91], [-3.82, -1.97, 50.44], [-1.46, -1.09, 50.15], [-11.14, -3.04, 49.7], [-8.79, -2.18, 49.33], [-8.95, -9.44, 48.92], [-4.75, -3.22, 48.52], [-5.02, -10.45, 48.08], [-12.11, -4.2, 47.73], [-10.6, -6.11, 47.27], [-10.12, -10.64, 46.98], [-4.76, -1.75, 46.52], [-2.41, -0.9, 46.16], [-11.97, -2.74, 45.75], [-9.66, -1.93, 45.34], [-8.05, -3.75, 44.9], [-5.73, -2.92, 44.56], [-6.11, -10.24, 44.1], [-1.87, -3.93, 43.8], [-11.55, -5.89, 43.35], [-9.2, -5.03, 42.99], [-5.59, -1.46, 42.57], [-3.28, -0.65, 42.17], [-1.67, -2.46, 41.73], [-10.63, -1.63, 41.39], [-9.13, -3.54, 40.93], [-6.77, -2.65, 40.63], [-7.05, -10.02, 40.18], [-2.89, -3.61, 39.77], [-12.4, -5.46, 39.53], [-10.07, -4.79, 39.01], [-6.59, -1.2, 38.46], [-4.28, -0.28, 38.17], [-2.86, -2.24, 37.62], [-0.51, -1.43, 37.81], [-10.23, -3.3, 37.04], [-7.92, -2.51, 36.49], [-7.69, -9.86, 36.06], [-3.88, -3.76, 35.96], [-2.27, -5.55, 35.71], [-11.34, -4.6, 35.22], [-9.17, -5.89, 34.97]], "relaxed_positions_A": [[-10.34, -0.19, 7.67], [-10.35, -3.26, 7.7], [-8.47, -4.44, 9.32], [-8.46, -1.73, 10.3], [-10.34, -4.44, 11.3], [-10.34, -1.73, 12.28], [-8.46, -2.93, 13.89], [-8.46, -0.57, 13.95], [-10.34, -4.36, 17.13], [-10.34, -2.01, 17.18], [-8.46, -3.21, 18.79], [-8.46, -0.49, 19.76], [-10.34, -3.21, 20.78], [-10.34, -0.5, 21.75], [-8.46, -1.69, 23.35], [-8.46, -4.76, 23.41], [-10.34, -3.13, 26.59], [-10.34, -0.77, 26.65], [-8.46, -1.97, 28.25], [-8.4, -4.69, 29.25], [-10.32, -1.94, 30.23], [-10.34, -4.61, 31.15], [-8.39, -0.95, 32.72], [-8.4, -3.42, 32.77], [-6.58, -0.19, 7.67], [-6.59, -3.26, 7.7], [-4.7, -4.44, 9.32], [-4.7, -1.73, 10.3], [-6.58, -4.44, 11.3], [-6.58, -1.73, 12.28], [-4.7, -2.93, 13.89], [-4.7, -0.57, 13.95], [-6.58, -4.36, 17.13], [-6.58, -2.01, 17.18], [-4.7, -3.21, 18.79], [-4.7, -0.49, 19.76], [-6.58, -3.21, 20.78], [-6.58, -0.5, 21.75], [-4.7, -1.69, 23.35], [-4.7, -4.76, 23.41], [-6.58, -3.13, 26.59], [-6.58, -0.77, 26.65], [-4.7, -1.97, 28.25], [-4.69, -4.67, 29.27], [-6.54, -2.0, 30.21], [-6.51, -4.67, 31.3], [-4.69, -0.53, 32.79], [-4.57, -3.36, 32.91], [-10.34, -5.6, 7.67], [-10.35, -8.68, 7.7], [-8.47, -9.86, 9.32], [-8.46, -7.15, 10.3], [-10.34, -9.86, 11.3], [-10.34, -7.15, 12.28], [-8.46, -8.35, 13.89], [-8.46, -5.99, 13.95], [-10.34, -9.78, 17.13], [-10.34, -7.43, 17.18], [-8.46, -8.62, 18.79], [-8.46, -5.91, 19.76], [-10.34, -8.63, 20.78], [-10.34, -5.91, 21.75], [-8.46, -7.11, 23.35], [-8.46, -10.18, 23.41], [-10.34, -8.55, 26.59], [-10.34, -6.19, 26.65], [-8.46, -7.39, 28.25], [-8.47, -10.1, 29.23], [-10.35, -7.41, 30.2], [-10.31, -10.16, 31.22], [-8.59, -6.17, 32.71], [-8.54, -8.95, 32.84], [-2.82, -0.19, 7.67], [-2.83, -3.26, 7.7], [-12.23, -4.44, 9.32], [-0.94, -1.73, 10.3], [-2.82, -4.44, 11.3], [-2.82, -1.73, 12.28], [-12.22, -2.93, 13.89], [-0.94, -0.57, 13.95], [-2.82, -4.36, 17.13], [-2.82, -2.01, 17.18], [-12.22, -3.21, 18.79], [-0.94, -0.49, 19.76], [-2.82, -3.21, 20.78], [-2.82, -0.5, 21.75], [-0.94, -1.69, 23.35], [-12.22, -4.76, 23.41], [-2.82, -3.13, 26.59], [-2.82, -0.77, 26.65], [-0.94, -1.97, 28.25], [-12.23, -4.65, 29.22], [-2.81, -1.97, 30.22], [-2.8, -4.67, 31.27], [-0.98, -0.58, 32.73], [-12.15, -3.27, 32.82], [-6.58, -5.6, 7.67], [-6.59, -8.68, 7.7], [-4.7, -9.86, 9.32], [-4.7, -7.15, 10.3], [-6.58, -9.86, 11.3], [-6.58, -7.15, 12.28], [-4.7, -8.35, 13.89], [-4.7, -5.99, 13.95], [-6.58, -9.78, 17.13], [-6.58, -7.43, 17.18], [-4.7, -8.62, 18.79], [-4.7, -5.91, 19.76], [-6.58, -8.63, 20.78], [-6.58, -5.91, 21.75], [-4.7, -7.11, 23.35], [-4.7, -10.18, 23.41], [-6.58, -8.55, 26.59], [-6.58, -6.19, 26.65], [-4.7, -7.39, 28.25], [-4.73, -10.06, 29.25], [-6.61, -7.37, 30.25], [-6.61, -10.09, 31.28], [-4.7, -5.99, 32.85], [-4.83, -8.6, 32.89], [-2.82, -5.6, 7.67], [-14.11, -8.68, 7.7], [-12.23, -9.86, 9.32], [-12.22, -7.15, 10.3], [-14.11, -9.86, 11.3], [-2.82, -7.15, 12.28], [-12.22, -8.35, 13.89], [-12.22, -5.99, 13.95], [-14.1, -9.78, 17.13], [-2.82, -7.43, 17.18], [-12.22, -8.62, 18.79], [-12.22, -5.91, 19.76], [-14.1, -8.63, 20.78], [-2.82, -5.91, 21.75], [-12.22, -7.11, 23.35], [-12.22, -10.18, 23.41], [-14.1, -8.55, 26.59], [-2.82, -6.19, 26.65], [-12.22, -7.39, 28.25], [-12.28, -10.12, 29.31], [-2.84, -7.38, 30.23], [-14.23, -10.08, 31.3], [-12.15, -5.92, 32.64], [-12.31, -8.8, 32.78], [-4.04, -9.4, 55.41], [-10.77, -0.61, 56.22], [-12.38, -10.78, 55.14], [-8.49, -6.86, 55.58], [-6.62, -6.16, 54.36], [-4.57, -7.5, 54.11], [-13.38, -6.83, 54.06], [-11.96, -8.81, 53.53], [-9.59, -7.65, 53.44], [-6.24, -4.35, 52.77], [-5.71, -9.1, 52.33], [-3.93, -10.87, 51.97], [-12.93, -9.97, 51.58], [-7.61, -1.02, 51.17], [-7.2, -5.54, 50.8], [-5.69, -7.44, 50.33], [-3.33, -6.56, 50.04], [-13.02, -8.51, 49.59], [-10.67, -7.65, 49.22], [-7.06, -4.08, 48.81], [-6.63, -8.69, 48.41], [-3.14, -5.09, 47.97], [-13.98, -9.67, 47.63], [-8.72, -0.74, 47.16], [-8.24, -5.27, 46.87], [-6.64, -7.22, 46.41], [-4.29, -6.37, 46.05], [-13.85, -8.21, 45.64], [-11.53, -7.4, 45.24], [-9.92, -9.22, 44.79], [-7.6, -8.39, 44.45], [-4.22, -4.87, 43.99], [-3.74, -9.41, 43.69], [-9.66, -0.52, 43.24], [-11.07, -10.5, 42.88], [-7.47, -6.93, 42.46], [-5.15, -6.12, 42.06], [-3.55, -7.94, 41.62], [-12.51, -7.1, 41.28], [-11.01, -9.01, 40.82], [-8.65, -8.12, 40.52], [-5.17, -4.65, 40.07], [-4.71, -9.18, 39.67], [-10.47, -0.18, 39.35], [-11.91, -10.22, 38.87], [-8.49, -6.66, 38.46], [-6.2, -5.78, 38.1], [-4.74, -7.72, 37.59], [-13.67, -6.99, 37.81], [-11.68, -8.49, 37.08], [-9.26, -7.95, 36.31], [-6.23, -4.45, 36.05], [-5.34, -9.16, 35.63], [-14.83, -10.79, 35.77], [-12.74, -9.69, 35.24], [-7.49, -0.81, 34.78], [-2.16, -3.98, 55.41], [-12.65, -6.03, 56.22], [-10.5, -5.36, 55.14], [-6.61, -1.44, 55.58], [-4.74, -0.74, 54.36], [-2.69, -2.08, 54.11], [-11.5, -1.41, 54.06], [-10.08, -3.4, 53.53], [-7.71, -2.24, 53.44], [-8.13, -9.76, 52.77], [-3.83, -3.68, 52.33], [-2.05, -5.46, 51.97], [-11.05, -4.55, 51.58], [-9.49, -6.43, 51.17], [-5.32, -0.12, 50.8], [-3.81, -2.03, 50.33], [-1.45, -1.14, 50.04], [-11.14, -3.09, 49.59], [-8.79, -2.23, 49.22], [-8.94, -9.5, 48.81], [-4.75, -3.27, 48.41], [-5.02, -10.51, 47.97], [-12.1, -4.26, 47.63], [-10.6, -6.16, 47.16], [-10.12, -10.69, 46.87], [-4.76, -1.81, 46.41], [-2.41, -0.95, 46.05], [-11.97, -2.79, 45.64], [-9.65, -1.98, 45.24], [-8.04, -3.8, 44.79], [-5.72, -2.97, 44.45], [-6.1, -10.29, 43.99], [-1.86, -3.99, 43.69], [-11.55, -5.94, 43.24], [-9.19, -5.08, 42.88], [-5.59, -1.51, 42.46], [-3.27, -0.7, 42.06], [-1.66, -2.52, 41.62], [-10.63, -1.69, 41.28], [-9.13, -3.59, 40.82], [-6.77, -2.7, 40.52], [-7.05, -10.07, 40.07], [-2.87, -3.64, 39.62], [-12.4, -5.52, 39.42], [-10.08, -4.84, 38.9], [-6.58, -1.22, 38.37], [-4.26, -0.32, 38.04], [-2.93, -2.33, 37.45], [-0.61, -1.5, 37.67], [-10.27, -3.33, 36.94], [-7.9, -2.61, 36.52], [-7.69, -9.85, 35.97], [-3.92, -3.8, 35.66], [-2.27, -5.59, 35.67], [-11.35, -4.68, 35.13], [-9.13, -5.88, 34.88]], "largest_force_eV_per_A": 0.044}, "notes_on_the_results": {"warnings": ["The slab of AgInS₂ carries a field, by which its levels are put 0.13 eV higher at the interface than in its middle. The values are less sure for that."]}, "run_times": ["structure search with the learned potential PET-MAD and D3 (256 atoms): 638 s on 16 vCPUs (AMD EPYC).", "r²SCAN+rVV10 potentials and edges of a bulk crystal in our DFT code, 2 runs (8 atoms): 7 to 10 s each on 16 vCPUs (AMD EPYC).", "HSE06 band edges of a bulk crystal in our DFT code, 2 runs (8 atoms): 9 to 20 s each on 16 vCPUs (AMD EPYC).", "r²SCAN+rVV10 relaxation of a slab in our DFT code, 5 runs (112 to 256 atoms): 102 to 2,444 s each on 16 vCPUs (AMD EPYC, Intel Xeon).", "r²SCAN+rVV10 single point of a slab in our DFT code, 5 runs (112 to 256 atoms): 59 to 605 s each on 16 vCPUs (AMD EPYC, Intel Xeon)."]}